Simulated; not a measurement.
{"material": "Cmcm Pd₃Te₂(010) on Pm-3m Ca₃PN(110)", "family": "metals on semiconductors and insulators", "design": {"substrate": "Ca3PN", "film": "Pd3Te2", "fit": 1}, "method": "One abrupt interface between two stoichiometric slabs in vacuum, at 0 K, with the film strained to the substrate. Each crystal was relaxed beforehand in r²SCAN+rVV10 in VASP. The learned potential PET-MAD ranked its faces and endings, and with D3 chose the arrangement, and but for a ferromagnet set the film's thinning and inner displacements and each slab's far face, which DFT holds as they are. r²SCAN+rVV10 in our DFT code (PAW, 480 eV, dipole correction) relaxed up to 6 Å on each side of the interface, and the same atoms of each slab alone, for up to three pairs of endings. The values are those of the pair with the highest work of separation less what its two cuts cost in the potential. Band edges are those of the unstrained bulk crystals in HSE06, plus any spin–orbit shift from r²SCAN in VASP, lined up by the atoms' potentials in each slab's middle, and followed to the interface along any field there.", "check_against_measurements": {"summary": "The barriers were compared with published measurements on 249 pairs, whatever face was measured and with a pair's two barriers related by its measured gap, and were 0.45 eV off for electrons and 0.53 for holes (root mean square), with the largest misses on wide gaps. Their differences between two substrates under one metal beat predicting none, though for electrons only narrowly without the gaps of over 5 eV, but those between two metals on one substrate didn't: they were 0.44 eV off against 0.38, though 70% of those measured at 0.2 eV or more had the right sign. The works were compared with those of 62 pairs, mostly from liquid drops on ceramics or glass and then raised by 28% (the median by which the solid metals' calculated surface energies exceed their liquids' measured surface tensions), and were 0.76 J/m² too high on average, most of all on nitrides, SiC and diamond, and their differences were worse than predicting none (1.04 against 0.54 J/m²). The dipole is unchecked. Where two metals' barriers were calculated to differ by 0.65 eV or more, the measured difference was typically a third of that, so a ranking of metals is the calculation's, and may not hold in real contacts. The 25 electron barriers that were calculated at 0.6 eV or less, with 1.5 eV or more for holes, were 0.5 eV too low on average. About a fifth of the library was added after this comparison: most of its magnets, ordered alloys and semimetals, every crystal of over 24 atoms, and those with Pr, Nd or a noble gas. Eleven electron barriers with those metals, seven of them Cr's, were then 0.77 eV off, or 0.43 without Cr on BN, which was 2.2 eV too low. Three more were stopped unfinished.", "properties": {"electron barrier": {"bar": "missed, with an error in a change of substrate of 0.63 eV, against a bar of 0.40 and 1.31 for predicting no change", "least_change_taken_as_resolved": "0.65 eV"}, "hole barrier": {"bar": "missed, with an error in a change of substrate of 0.80 eV, against a bar of 0.40 and 1.71 for predicting no change", "least_change_taken_as_resolved": "0.8 eV"}}, "failed": {"a barrier's change between two metals on one substrate": "an error of 0.44 eV, against a bar of 0.40 and 0.38 for predicting no change", "work of separation": "an error in a change of 1.04 J/m², against a bar of 0.45 and 0.54 for predicting no change"}}, "warnings": ["Nothing tests whether the two crystals would react, or whether this interface could be grown. Other faces, endings or oxygen contents can give very different values."], "caution": "Some of these results are doubtful; see the notes after them.", "substrate": {"formula": "Ca3PN", "space_group": "Pm-3m", "lattice_lengths_A": [4.697, 4.697, 4.697], "face": "(110)", "cells_in_the_ending": 1, "outer_planes_before_relaxing": "Ca, CaPN at 1.7 Å", "hse06_gap_eV": 1.62, "spin_orbit_coupling_included": false, "bare_ionisation_energy_eV": 2.2, "bare_electron_affinity_eV": 0.59}, "film": {"formula": "Pd3Te2", "space_group": "Cmcm", "lattice_lengths_A": [3.875, 12.691, 7.969], "face": "(010)", "cells_in_the_ending": 1, "outer_planes_before_relaxing": "Pd₂, Te₂ at 1.1 Å, Pd₂ at 2.2 Å", "bare_work_function_eV": 4.71}, "fit": "3 cells of Pd₃Te₂(010) on 3 of Ca₃PN(110), with [001] along [1-11], in 93.6 Å² and 165 atoms; the film is strained by +2.1% and −1.0% in the plane and −0.5% along its normal", "values": {"electron_barrier_eV": 1.57, "hole_barrier_eV": 0.05, "work_of_separation_J_per_m2": 1.56, "shortest_distance_across_A": 2.07, "interface_dipole_eV": 2.55}, "standard_errors": {"electron_barrier_eV": 0.2, "hole_barrier_eV": 0.2}, "definitions": {"electron_barrier_eV": "The substrate's conduction edge less the Fermi level.", "hole_barrier_eV": "The Fermi level less the substrate's valence edge.", "work_of_separation_J_per_m2": "The energy to part the interface into two relaxed slabs, with the film still strained.", "shortest_distance_across_A": "The shortest distance between an atom of the substrate and one of the film.", "interface_dipole_eV": "How far joining raises the film's levels against the substrate's, from where a common vacuum level puts them.", "standard_errors": "Rough allowances for tied endings, a field in a slab or charge in r²SCAN's bands. They aren't statistical, and leave out the method's own error."}, "search": ["the learned potential PET-MAD, with D3's dispersion, relaxed 30 placings of 3 pairs of endings, and has a work of separation of 1.75 J/m² for this one", "Ca₃PN ends, before relaxing and in one cell of its face, in Ca, CaPN at 1.7 Å", "Pd₃Te₂ ends, before relaxing and in one cell of its face, in Pd₂, Te₂ at 1.1 Å, Pd₂ at 2.2 Å"], "other_endings": ["in the same DFT with Pd₃Te₂ ending in Te, Pd₂ at 1.2 Å, Pd at 2.9 Å, which ranks 0.12 J/m² behind: electron barrier 1.45 eV, hole barrier 0.17 eV, dipole +2.96 eV and work of separation 1.50 J/m²", "in the same DFT with Pd₃Te₂ ending in Pd, Te₂ at 0.4 Å, Pd at 0.8 Å, Pd₂ at 2.5 Å, which ranks 0.19 J/m² behind: electron barrier 1.56 eV, hole barrier 0.06 eV, dipole +2.66 eV and work of separation 1.37 J/m²"], "bonding": "shortest distance across 2.07 Å (Pd–N, the film's atom first); contacts within 1.17 times their covalent radii and 0.7 Å of both atoms' shortest: Pd–N 2.1 per nm² at 2.07–2.21 Å, Pd–P 2.1 per nm² at 2.40–2.53 Å, Pd–Ca 10.7 per nm² at 2.87–3.66 Å, Te–Ca 8.5 per nm² at 3.07–3.66 Å", "structure": {"cell_A": [[4.697, 6.643, 0.0], [-9.395, 6.643, 0.0], [0.0, 0.0, 48.0]], "symbols": "Ca Ca P N Ca Ca Ca P N Ca Ca Ca P N Ca Ca Ca P N Ca Ca Ca P N Ca Ca Ca P N Ca Ca Ca P N Ca Ca Ca P N Ca Ca Ca P N Ca Ca Ca P N Ca Ca Ca P N Ca Ca Ca P N Ca Ca Ca P N Ca Ca Ca P N Ca Ca Ca P N Ca Ca Ca P N Ca Ca Ca P N Ca Ca Ca P N Ca Ca Ca P N Ca Ca Ca P N Ca Ca Ca P N Ca Pd Te Te Pd Pd Pd Te Te Pd Pd Pd Te Te Pd Pd Pd Te Te Pd Pd Pd Te Te Pd Pd Pd Te Te Pd Pd Pd Te Te Pd Pd Pd Te Te Pd Pd Pd Te Te Pd Pd Pd Te Te Pd Pd Pd Te Te Pd Pd Pd Te Te Pd Pd", "substrate_atoms": 105, "positions_from_the_learned_potential_A": [[-7.05, 5.43, 6.81], [-4.7, 9.73, 7.85], [-4.7, 6.52, 8.16], [-2.35, 10.11, 7.87], [-2.35, 8.06, 9.34], [-2.35, 11.34, 9.84], [-4.7, 6.69, 11.24], [-4.7, 9.92, 11.3], [-2.35, 6.62, 11.23], [-7.05, 4.98, 12.88], [-2.35, 8.3, 12.88], [-4.7, 9.96, 14.54], [-4.7, 6.64, 14.54], [-2.35, 9.96, 14.54], [-2.35, 8.3, 16.2], [-7.05, 4.98, 16.2], [-4.7, 6.64, 17.87], [-4.7, 9.96, 17.87], [-2.35, 6.64, 17.87], [-7.05, 4.98, 19.53], [-2.35, 8.3, 19.53], [-4.7, 9.96, 21.19], [-4.7, 6.64, 21.19], [-2.35, 9.96, 21.19], [-2.35, 8.3, 22.85], [-7.05, 4.98, 22.85], [-4.69, 6.42, 24.69], [-4.77, 9.89, 24.26], [-2.32, 6.6, 24.57], [-2.85, 11.32, 25.94], [-2.41, 8.05, 26.56], [-4.81, 9.45, 28.59], [-4.7, 6.48, 27.73], [-2.51, 10.11, 27.89], [-7.38, 5.72, 28.81], [2.34, 5.43, 6.81], [-0.0, 3.08, 7.85], [-4.7, 13.17, 8.16], [2.34, 3.47, 7.87], [-7.05, 8.06, 9.34], [2.35, 4.7, 9.84], [-0.0, 0.04, 11.24], [-0.01, 3.27, 11.3], [-7.05, 6.62, 11.23], [2.35, 4.98, 12.88], [-7.05, 8.3, 12.88], [0.0, 3.32, 14.54], [0.0, 0.0, 14.54], [2.35, 3.32, 14.54], [-7.05, 8.3, 16.2], [2.35, 4.98, 16.2], [0.0, 0.0, 17.87], [0.0, 3.32, 17.87], [-7.05, 6.64, 17.87], [2.35, 4.98, 19.53], [-7.05, 8.3, 19.53], [0.0, 3.32, 21.19], [0.0, 0.0, 21.19], [2.35, 3.32, 21.19], [-7.05, 8.3, 22.85], [2.35, 4.98, 22.85], [-0.02, 0.17, 24.39], [0.05, 3.28, 24.24], [-7.05, 6.59, 24.51], [2.46, 4.78, 26.0], [-7.01, 8.21, 26.25], [0.3, 2.73, 28.56], [4.61, 6.62, 27.29], [2.4, 3.42, 27.87], [2.39, 5.53, 29.08], [-2.35, 5.43, 6.81], [-0.0, 9.73, 7.85], [-0.01, 6.52, 8.16], [-2.35, 3.47, 7.87], [2.35, 8.06, 9.34], [-2.35, 4.7, 9.84], [-0.0, 6.69, 11.24], [-0.01, 9.92, 11.3], [2.35, 6.62, 11.23], [-2.35, 4.98, 12.88], [-2.35, 1.66, 12.88], [0.0, 9.96, 14.54], [0.0, 6.64, 14.54], [-2.35, 3.32, 14.54], [-2.35, 1.66, 16.2], [-2.35, 4.98, 16.2], [0.0, 6.64, 17.87], [-4.7, 3.32, 17.87], [2.35, 6.64, 17.87], [-2.35, 4.98, 19.53], [-2.35, 1.66, 19.53], [-4.7, 3.32, 21.19], [0.0, 6.64, 21.19], [-2.35, 3.32, 21.19], [-2.35, 1.66, 22.85], [-2.35, 4.98, 22.85], [0.02, 6.87, 24.51], [-4.69, 3.32, 24.38], [2.34, 6.65, 24.46], [-1.82, 4.71, 25.98], [2.41, 8.13, 26.38], [-4.71, 3.49, 27.62], [0.04, 6.67, 27.48], [-2.19, 3.38, 27.82], [-2.17, 5.34, 29.08], [-0.1, 5.24, 41.19], [2.62, 5.77, 41.02], [0.31, 2.5, 41.03], [-2.45, 1.92, 40.51], [-1.01, 3.98, 38.94], [0.78, 6.51, 38.94], [-2.46, 1.92, 37.91], [-1.68, 6.35, 37.74], [-0.03, 2.03, 36.74], [2.94, 6.25, 36.74], [1.45, 4.16, 35.13], [1.06, 6.94, 34.65], [-1.31, 3.61, 34.59], [-4.01, 3.04, 34.13], [-2.67, 5.28, 32.53], [-0.75, 7.53, 32.59], [-4.13, 3.07, 31.36], [-0.09, 5.19, 31.32], [-2.43, 2.28, 29.55], [-0.15, 7.48, 29.71], [-3.23, 7.45, 41.19], [-0.51, 7.98, 41.02], [-2.82, 4.72, 41.03], [-5.58, 4.13, 40.51], [-4.14, 6.19, 38.94], [-2.35, 8.72, 38.94], [-5.59, 4.14, 37.91], [-4.81, 8.57, 37.74], [-3.16, 4.24, 36.74], [-0.19, 8.46, 36.74], [-1.65, 6.34, 35.07], [-2.02, 9.06, 34.63], [-4.34, 5.79, 34.66], [-7.1, 5.22, 34.35], [-5.45, 7.23, 32.66], [-3.96, 9.7, 32.77], [-6.93, 5.08, 31.74], [-3.07, 7.68, 31.18], [-4.78, 5.8, 30.16], [-1.7, 9.85, 29.92], [-6.37, 9.67, 41.19], [-3.64, 10.2, 41.02], [-5.95, 6.93, 41.03], [-8.71, 6.35, 40.51], [-7.27, 8.41, 38.94], [-5.48, 10.94, 38.94], [-8.72, 6.35, 37.91], [1.46, 4.14, 37.74], [-6.29, 6.46, 36.74], [-3.32, 10.68, 36.74], [-4.84, 8.54, 35.13], [-5.22, 11.35, 34.67], [-7.57, 8.02, 34.7], [-0.95, 0.85, 34.17], [0.59, 2.96, 32.73], [2.22, 5.41, 32.69], [-1.08, 1.01, 31.41], [-6.34, 9.66, 31.46], [-7.87, 7.48, 31.21], [-4.81, 11.85, 31.2]], "relaxed_positions_A": [[-7.05, 5.43, 6.81], [-4.7, 9.73, 7.85], [-4.7, 6.52, 8.16], [-2.35, 10.11, 7.87], [-2.35, 8.06, 9.34], [-2.35, 11.34, 9.84], [-4.7, 6.69, 11.24], [-4.7, 9.92, 11.3], [-2.35, 6.62, 11.23], [-7.05, 4.98, 12.88], [-2.35, 8.3, 12.88], [-4.7, 9.96, 14.54], [-4.7, 6.64, 14.54], [-2.35, 9.96, 14.54], [-2.35, 8.3, 16.2], [-7.05, 4.98, 16.2], [-4.7, 6.64, 17.87], [-4.7, 9.96, 17.87], [-2.35, 6.64, 17.87], [-7.05, 4.98, 19.53], [-2.35, 8.3, 19.53], [-4.7, 9.96, 21.19], [-4.7, 6.64, 21.19], [-2.35, 9.96, 21.19], [-2.35, 8.3, 22.85], [-7.05, 4.98, 22.85], [-4.7, 6.43, 24.66], [-4.78, 9.88, 24.31], [-2.33, 6.59, 24.59], [-2.82, 11.31, 25.95], [-2.41, 8.04, 26.53], [-4.83, 9.44, 28.57], [-4.68, 6.46, 27.77], [-2.5, 10.11, 27.94], [-7.37, 5.7, 28.81], [2.34, 5.43, 6.81], [-0.0, 3.08, 7.85], [-4.7, 13.17, 8.16], [2.34, 3.47, 7.87], [-7.05, 8.06, 9.34], [2.35, 4.7, 9.84], [-0.0, 0.04, 11.24], [-0.01, 3.27, 11.3], [-7.05, 6.62, 11.23], [2.35, 4.98, 12.88], [-7.05, 8.3, 12.88], [0.0, 3.32, 14.54], [0.0, 0.0, 14.54], [2.35, 3.32, 14.54], [-7.05, 8.3, 16.2], [2.35, 4.98, 16.2], [0.0, 0.0, 17.87], [0.0, 3.32, 17.87], [-7.05, 6.64, 17.87], [2.35, 4.98, 19.53], [-7.05, 8.3, 19.53], [0.0, 3.32, 21.19], [0.0, 0.0, 21.19], [2.35, 3.32, 21.19], [-7.05, 8.3, 22.85], [2.35, 4.98, 22.85], [-0.02, 0.16, 24.41], [0.06, 3.28, 24.29], [-7.06, 6.57, 24.53], [2.45, 4.77, 26.0], [-7.02, 8.21, 26.25], [0.28, 2.76, 28.52], [4.61, 6.62, 27.33], [2.4, 3.42, 27.88], [2.4, 5.54, 29.06], [-2.35, 5.43, 6.81], [-0.0, 9.73, 7.85], [-0.01, 6.52, 8.16], [-2.35, 3.47, 7.87], [2.35, 8.06, 9.34], [-2.35, 4.7, 9.84], [-0.0, 6.69, 11.24], [-0.01, 9.92, 11.3], [2.35, 6.62, 11.23], [-2.35, 4.98, 12.88], [-2.35, 1.66, 12.88], [0.0, 9.96, 14.54], [0.0, 6.64, 14.54], [-2.35, 3.32, 14.54], [-2.35, 1.66, 16.2], [-2.35, 4.98, 16.2], [0.0, 6.64, 17.87], [-4.7, 3.32, 17.87], [2.35, 6.64, 17.87], [-2.35, 4.98, 19.53], [-2.35, 1.66, 19.53], [-4.7, 3.32, 21.19], [0.0, 6.64, 21.19], [-2.35, 3.32, 21.19], [-2.35, 1.66, 22.85], [-2.35, 4.98, 22.85], [0.02, 6.84, 24.48], [-4.7, 3.31, 24.45], [2.33, 6.65, 24.49], [-1.89, 4.71, 26.0], [2.39, 8.13, 26.38], [-4.72, 3.46, 27.68], [0.03, 6.68, 27.53], [-2.21, 3.37, 27.87], [-2.18, 5.32, 29.11], [-0.08, 5.25, 41.2], [2.64, 5.78, 41.04], [0.33, 2.52, 41.04], [-2.43, 1.93, 40.53], [-0.98, 3.99, 38.95], [0.8, 6.52, 38.95], [-2.44, 1.94, 37.92], [-1.65, 6.37, 37.75], [-0.01, 2.04, 36.76], [2.96, 6.26, 36.75], [1.47, 4.14, 35.15], [1.06, 6.94, 34.65], [-1.3, 3.65, 34.6], [-3.98, 3.04, 34.11], [-2.59, 5.24, 32.51], [-0.75, 7.61, 32.59], [-4.11, 3.14, 31.39], [-0.03, 5.22, 31.32], [-2.43, 2.26, 29.61], [-0.2, 7.48, 29.79], [-3.21, 7.47, 41.2], [-0.49, 8.0, 41.04], [-2.8, 4.73, 41.04], [-5.56, 4.14, 40.53], [-4.12, 6.21, 38.95], [-2.33, 8.74, 38.95], [-5.57, 4.15, 37.92], [-4.79, 8.58, 37.75], [-3.14, 4.26, 36.76], [-0.17, 8.48, 36.75], [-1.65, 6.36, 35.07], [-1.99, 9.08, 34.66], [-4.35, 5.8, 34.65], [-7.11, 5.23, 34.38], [-5.46, 7.35, 32.66], [-3.85, 9.75, 32.74], [-6.92, 5.15, 31.79], [-3.09, 7.64, 31.24], [-4.79, 5.79, 30.21], [-1.8, 9.79, 30.01], [-6.34, 9.68, 41.2], [-3.62, 10.21, 41.04], [-5.93, 6.95, 41.04], [-8.69, 6.36, 40.53], [-7.25, 8.42, 38.95], [-5.46, 10.95, 38.95], [-8.7, 6.36, 37.92], [1.48, 4.15, 37.75], [-6.27, 6.47, 36.76], [-3.3, 10.69, 36.75], [-4.78, 8.59, 35.14], [-5.22, 11.38, 34.7], [-7.53, 8.01, 34.71], [-0.96, 0.89, 34.19], [0.56, 2.96, 32.74], [2.27, 5.41, 32.72], [-1.07, 1.02, 31.47], [-6.32, 9.7, 31.48], [-7.86, 7.54, 31.15], [-4.79, 11.89, 31.16]], "largest_force_eV_per_A": 0.021}, "notes_on_the_results": {"known_limit": "An outer plane is only partly filled on Ca₃PN(110) (which keeps Ca of a plane of Ca₂). Such a face's bare levels may be far from a real surface's, and so may the line-up where the crystals hardly bond. The crystals have begun to react or mix, which the values include, where atoms have lost at least half of their shortest bonds to their own crystal and are bonded to the other: 1 Pd of Pd₃Te₂ (from Pd to N). Against measurements of liquid metals on crystals with a gap, this method's works of separation did worse than predicting no change. They are those of ideal, clean faces, and can be many times the measured ones, above all on diamond, SiC and nitrides. Where a line on other endings gives only their values, their warnings weren't printed. Such an ending may have a field, charge in its bands, next to no gap or rearranged atoms, as about half of those in a test of junctions did.", "warnings": ["Alone, the slab of Ca₃PN has states deep in its gap, as a face that isn't fully reconstructed does. Its bare levels, the dipole and the work may therefore be far from a real surface's.", "The Fermi level has reached r²SCAN's own valence band, whose carriers hold it back, so the barriers are less sure. The edges are read just behind the relaxed atoms.", "The interface has rearranged, moving an atom of Pd in Pd₃Te₂ by 1.7 Å. The work includes that, and another search could end elsewhere."]}, "run_times": ["structure search with the learned potential PET-MAD and D3 (165 atoms): 260 s on 16 vCPUs (Intel Xeon).", "r²SCAN+rVV10 potentials and edges of a bulk crystal in our DFT code (5 atoms): 4 s on 16 vCPUs (AMD EPYC).", "HSE06 band edges of a bulk crystal in our DFT code (5 atoms): 7 s on 16 vCPUs (AMD EPYC).", "r²SCAN+rVV10 relaxation of a slab in our DFT code, 7 runs (60 to 165 atoms): 53 to 1,540 s each on 16 vCPUs (AMD EPYC, Intel Xeon).", "r²SCAN+rVV10 single point of a slab in our DFT code, 3 runs (165 atoms): 391 to 635 s each on 60 vCPUs (AMD EPYC).", "r²SCAN+rVV10 single point of a slab in our DFT code, 4 runs (60 to 105 atoms): 48 to 260 s each on 16 vCPUs (AMD EPYC, Intel Xeon)."]}